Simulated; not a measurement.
{"series": "Adsorption of HBr on fluorinated SiO₂", "what_changes": "its form and face", "about": "These values are gathered from the members' own records, and the series may have further members that aren't given here. A pair of members is compared in the methods that have both. The methods disagree on it if two put it in opposite orders, each by more than any stated margin, and it's otherwise too close to tell if one is within that margin. Signs are counted likewise. A percentage is null where the mean size is within the margin. Agreement between methods doesn't show that they're right.", "quantities": [{"quantity": "adsorption energy, in eV", "methods_and_checks": ["Plane-wave PAW DFT, with one adsorbate in a periodic slab's cell. A learned potential proposed the poses, r²SCAN+rVV10 relaxed the best, and the other functionals took its lowest structure, which they relaxed again on metals and left as it was elsewhere, so another form may be lower in them. Each value is for the lowest structure found in which the adsorbate stays whole, counted from the clean slab and the free adsorbate, and is negative for binding. A member that reacted in every start, or in effect in its lowest structure, is missing. Reactions weren't searched for and no barrier was calculated, so a member with no remark on a lower product may be only metastable too. Members can also differ in their cell, as each one's coverage shows, and unlike surfaces in their slab's thickness and in how fully they're ended."], "members": [{"member": "α-quartz SiO₂(0001) with 9.7 F per nm²", "note": "0.7 per nm²; no bond to the surface; its class is unchecked against measurements", "r²SCAN+rVV10": -0.2, "rev-vdW-DF2": -0.15, "RPBE-D3": -0.16, "HSE06-D3": -0.2, "ωB97M-V": -0.19}, {"member": "α-cristobalite SiO₂(101) with 4.9 F per nm²", "note": "0.6 per nm²; no bond to the surface; its class is unchecked against measurements", "r²SCAN+rVV10": -0.24, "rev-vdW-DF2": -0.19, "RPBE-D3": -0.22, "HSE06-D3": -0.25, "ωB97M-V": -0.23}, {"member": "amorphous SiO₂ with 4.1 F per nm²", "note": "0.7 per nm²; no bond to the surface, reaching below the outermost atoms; counted from a metastable form of the clean slab; its class is unchecked against measurements", "r²SCAN+rVV10": -0.3, "rev-vdW-DF2": -0.26, "RPBE-D3": -0.28, "HSE06-D3": -0.36, "ωB97M-V": -0.3}], "agreement": {"margin": 0.05, "all methods": {"on_each_member's_sign": {"agree": 3, "disagree": 0}, "on_each_pair's_order": {"agree": 2, "disagree": 0, "too_close_to_tell": 1}}, "rev-vdW-DF2 against r²SCAN+rVV10": {"on_each_member's_sign": {"agree": 3, "disagree": 0}, "on_each_pair's_order": {"agree": 2, "disagree": 0, "too_close_to_tell": 1}, "mean_difference": 0.0467, "mean_absolute_difference_as_percent_of_the_mean_size": 18.9, "mean_absolute_difference_in_changes_between_members_as_percent_of_their_mean_size": 10.0}, "RPBE-D3 against r²SCAN+rVV10": {"on_each_member's_sign": {"agree": 3, "disagree": 0}, "on_each_pair's_order": {"agree": 2, "disagree": 0, "too_close_to_tell": 1}, "mean_difference": 0.0267, "mean_absolute_difference_as_percent_of_the_mean_size": 10.8, "mean_absolute_difference_in_changes_between_members_as_percent_of_their_mean_size": 20.0}, "HSE06-D3 against r²SCAN+rVV10": {"on_each_member's_sign": {"agree": 3, "disagree": 0}, "on_each_pair's_order": {"agree": 2, "disagree": 0, "too_close_to_tell": 1}, "mean_difference": -0.0233, "mean_absolute_difference_as_percent_of_the_mean_size": 9.5, "mean_absolute_difference_in_changes_between_members_as_percent_of_their_mean_size": 60.0}, "ωB97M-V against r²SCAN+rVV10": {"on_each_member's_sign": {"agree": 3, "disagree": 0}, "on_each_pair's_order": {"agree": 2, "disagree": 0, "too_close_to_tell": 1}, "mean_difference": 0.00667, "mean_absolute_difference_as_percent_of_the_mean_size": 2.7, "mean_absolute_difference_in_changes_between_members_as_percent_of_their_mean_size": 10.0}}}]}